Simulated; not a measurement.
{"material": "P6₃/mmc Zr(0001) on Pmc2₁ InGaN₂(010) [wurtzite (10-10)]", "family": "metals on semiconductors and insulators", "design": {"substrate": "InGaN2", "film": "Zr", "fit": 1}, "method": "One abrupt interface between two stoichiometric slabs in vacuum, at 0 K, with the film strained to the substrate. Indices are on the axes of each space group's standard setting. Each crystal was relaxed beforehand in r²SCAN+rVV10 in VASP. The learned potential PET-MAD ranked its faces and endings, and with D3 chose the arrangement, and but for magnetic metals and some other magnets set the film's thinning and inner displacements and each slab's far face, which DFT holds as they are. r²SCAN+rVV10 in our DFT code (PAW, 480 eV, dipole correction) relaxed up to 6 Å on each side of the interface, and the same atoms of each slab alone, for up to three pairs of endings. The values are those of the pair with the highest work of separation less the cost of its two cuts, which is the potential's less what the bare slabs gain in DFT. Band edges are those of the unstrained bulk crystals in HSE06, plus any spin–orbit shift from r²SCAN in VASP, lined up by the atoms' potentials in each slab's middle, and followed to the interface along any field there.", "check_against_measurements": {"summary": "The barriers were compared with published measurements on 249 pairs, whatever face was measured and with a pair's two barriers related by its measured gap, and were 0.45 eV off for electrons and 0.53 for holes (root mean square), with the largest misses on wide gaps. Their differences between two substrates under one metal beat predicting none, though for electrons only narrowly without the gaps of over 5 eV, but those between two metals on one substrate didn't: they were 0.44 eV off against 0.38, though 70% of those measured at 0.2 eV or more had the right sign. The works were compared with those of 62 pairs, mostly from liquid drops on ceramics or glass and then raised by 28% (the median by which the solid metals' calculated surface energies exceed their liquids' measured surface tensions), and were 0.76 J/m² too high on average, most of all on nitrides, SiC and diamond, and their differences were worse than predicting none (1.04 against 0.54 J/m²). The dipole is unchecked. Where two metals' barriers were calculated to differ by 0.65 eV or more, the measured difference was typically a third of that, so a ranking of metals is the calculation's, and may not hold in real contacts. The 25 electron barriers that were calculated at 0.6 eV or less, with 1.5 eV or more for holes, were 0.5 eV too low on average. About a fifth of the library was added after this comparison: most of its magnets, ordered alloys and semimetals, every crystal of over 24 atoms, and those with Pr, Nd or a noble gas. Eleven electron barriers with those metals, seven of them Cr's, were then 0.77 eV off, or 0.43 without Cr on BN, which was 2.2 eV too low. Three more were stopped unfinished.", "properties": {"electron barrier": {"bar": "missed, with an error in a change of substrate of 0.63 eV, against a bar of 0.40 and 1.31 for predicting no change", "least_change_taken_as_resolved": "0.65 eV"}, "hole barrier": {"bar": "missed, with an error in a change of substrate of 0.80 eV, against a bar of 0.40 and 1.71 for predicting no change", "least_change_taken_as_resolved": "0.8 eV"}}, "failed": {"a barrier's change between two metals on one substrate": "an error of 0.44 eV, against a bar of 0.40 and 0.38 for predicting no change", "work of separation": "an error in a change of 1.04 J/m², against a bar of 0.45 and 0.54 for predicting no change"}}, "warnings": ["InGaN₂ is a small ordered cell, which stands for a crystal whose mixed atoms are usually disordered. Its gap and band edges may differ from a random one's by a few tenths of an eV.", "Nothing tests whether the two crystals would react, or whether this interface could be grown. Other faces, endings or oxygen contents can give very different values."], "caution": "Some of these results are doubtful; see the notes after them.", "substrate": {"formula": "InGaN2", "space_group": "Pmc2_1", "lattice_lengths_A": [3.341, 5.848, 5.45], "face": "(010)", "cells_in_the_ending": 1, "outer_planes_before_relaxing": "InN, GaN at 1.0 Å, GaN at 2.8 Å", "hse06_gap_eV": 1.59, "r2scan_rvv10_gap_without_spin_orbit_coupling_eV": 0.82, "spin_orbit_coupling_included": true, "bare_ionisation_energy_eV": 5.82, "bare_electron_affinity_eV": 4.23}, "film": {"formula": "Zr", "space_group": "P6_3/mmc", "lattice_lengths_A": [3.236, 3.236, 5.14], "face": "(0001)", "cells_in_the_ending": 1, "outer_planes_before_relaxing": "Zr, Zr at 2.6 Å", "note": "The lattice lengths are the unstrained crystal's, and the bare levels the strained film's.", "bare_work_function_eV": 4.38}, "fit": "2 cells of Zr(0001) on 1 of InGaN₂(010), with [11-20] along [100], in 18.2 Å² and 42 atoms; the film is strained by +3.2% and −2.8% in the plane and −0.4% along its normal", "values": {"electron_barrier_eV": 0.14, "hole_barrier_eV": 1.46, "work_of_separation_J_per_m2": 3.86, "shortest_distance_across_A": 2.03, "interface_dipole_eV": 0.02}, "standard_errors": {"electron_barrier_eV": 0.2, "hole_barrier_eV": 0.2, "interface_dipole_eV": 0.2}, "definitions": {"electron_barrier_eV": "The substrate's conduction edge less the Fermi level.", "hole_barrier_eV": "The Fermi level less the substrate's valence edge.", "work_of_separation_J_per_m2": "The energy to part the interface into two relaxed slabs, with the film still strained.", "shortest_distance_across_A": "The shortest distance between an atom of the substrate and one of the film.", "interface_dipole_eV": "How far joining raises the film's levels against the substrate's, from where a common vacuum level puts them.", "standard_errors": "Rough allowances for tied endings, a field in a slab, charge in r²SCAN's bands or a semimetal's gap on the k-mesh. They aren't statistical, and leave out the method's own error."}, "search": ["the learned potential PET-MAD, with D3's dispersion, relaxed 32 placings of 2 pairs of endings, and has a work of separation of 3.85 J/m² for this one", "InGaN₂ ends, before relaxing and in one cell of its face, in InN, GaN at 1.0 Å, GaN at 2.8 Å", "Zr ends, before relaxing and in one cell of its face, in Zr, Zr at 2.6 Å", "InGaN₂'s indices are on its ordered cell's axes, and its (010) is the (10-10) face of its parent wurtzite"], "other_endings": ["in the same DFT with InGaN₂ ending in GaN, InN at 1.0 Å, which ranks 0.51 J/m² behind: electron barrier −0.41 eV, hole barrier 2.01 eV, dipole −0.17 eV and work of separation 3.40 J/m² (its joined cell's furthest atom, of N, moved 0.35 Å; less sure, for charge in r²SCAN's own bands and a negative barrier)"], "bonding": "shortest distance across 2.03 Å (Zr–N, the film's atom first); contacts within 1.17 times their covalent radii and 0.7 Å of both atoms' shortest: Zr–N 5.5 per nm² at 2.03 Å, Zr–In 11.0 per nm² at 3.12 Å", "structure": {"cell_A": [[3.341, 0.0, 0.0], [0.0, 5.45, 0.0], [0.0, 0.0, 48.0]], "symbols": "In N Ga N N Ga N In In N Ga N N Ga N In In N Ga N N Ga N In In N Ga N N Ga N In Zr Zr Zr Zr Zr Zr Zr Zr Zr Zr", "substrate_atoms": 32, "positions_from_the_learned_potential_A": [[3.34, 5.25, 7.28], [0.0, 3.22, 7.06], [1.67, 2.71, 7.89], [1.67, 0.78, 8.1], [1.67, 3.5, 9.75], [1.67, 5.43, 9.92], [0.0, 0.57, 10.77], [0.0, 2.74, 10.82], [0.0, 5.45, 12.85], [0.0, 3.28, 12.92], [1.67, 2.72, 13.83], [1.67, 0.77, 13.93], [1.67, 3.5, 15.6], [1.67, 5.44, 15.7], [0.0, 0.55, 16.61], [0.0, 2.72, 16.68], [0.0, 5.45, 18.7], [0.0, 3.28, 18.77], [1.67, 2.72, 19.68], [1.67, 0.77, 19.77], [1.67, 3.5, 21.45], [1.67, 5.44, 21.55], [0.0, 0.55, 22.46], [0.0, 2.72, 22.53], [0.0, 5.45, 24.54], [3.34, 3.28, 24.61], [1.67, 2.72, 25.51], [1.67, 0.78, 25.61], [1.68, 3.53, 27.27], [1.67, 0.03, 27.37], [0.0, 0.55, 28.3], [0.0, 2.94, 28.5], [0.0, 0.78, 40.94], [1.68, 5.44, 38.53], [0.01, 0.81, 35.93], [1.68, 0.02, 33.22], [0.0, 0.45, 30.33], [1.67, 3.51, 40.94], [0.01, 2.71, 38.53], [1.69, 3.54, 35.93], [0.01, 2.68, 33.5], [1.67, 3.17, 31.1]], "relaxed_positions_A": [[3.34, 5.25, 7.28], [0.0, 3.22, 7.06], [1.67, 2.71, 7.89], [1.67, 0.78, 8.1], [1.67, 3.5, 9.75], [1.67, 5.43, 9.92], [0.0, 0.57, 10.77], [0.0, 2.74, 10.82], [0.0, 5.45, 12.85], [0.0, 3.28, 12.92], [1.67, 2.72, 13.83], [1.67, 0.77, 13.93], [1.67, 3.5, 15.6], [1.67, 5.44, 15.7], [0.0, 0.55, 16.61], [0.0, 2.72, 16.68], [0.0, 5.45, 18.7], [0.0, 3.28, 18.77], [1.67, 2.72, 19.68], [1.67, 0.77, 19.77], [1.67, 3.5, 21.45], [1.67, 5.44, 21.55], [0.0, 0.55, 22.46], [0.0, 2.72, 22.53], [0.0, 5.45, 24.54], [3.34, 3.28, 24.61], [1.67, 2.72, 25.52], [1.67, 0.79, 25.61], [1.67, 3.53, 27.27], [1.67, 0.01, 27.37], [0.0, 0.57, 28.3], [0.0, 2.91, 28.49], [-0.01, 0.72, 40.96], [1.67, 5.38, 38.54], [0.0, 0.75, 35.94], [1.67, 0.01, 33.27], [0.0, 0.47, 30.33], [1.66, 3.45, 40.96], [-0.01, 2.65, 38.54], [1.67, 3.47, 35.94], [0.0, 2.68, 33.52], [1.67, 3.22, 31.11]], "largest_force_eV_per_A": 0.012}, "notes_on_the_results": {"known_limit": "Under InGaN₂(010), the ordered cell's planes have unlike shares of its two mixed elements, where a random alloy's are alike. So the bare levels and the values there belong to that ordering and ending, and needn't be the alloy's. Against measurements of liquid metals on crystals with a gap, this method's works of separation did worse than predicting no change. They are those of ideal, clean faces, and can be many times the measured ones, above all on diamond, SiC and nitrides.", "warnings": ["The Fermi level has reached r²SCAN's own conduction band, whose carriers hold it back, so the barriers are less sure. The edges are read just behind the relaxed atoms."]}, "run_times": ["structure search with the learned potential PET-MAD and D3 (42 atoms): 158 s on 16 vCPUs (AMD EPYC).", "r²SCAN+rVV10 potentials and edges of a bulk crystal in our DFT code (8 atoms): 4 s on 16 vCPUs (AMD EPYC).", "HSE06 band edges of a bulk crystal in our DFT code (8 atoms): 22 s on 16 vCPUs (AMD EPYC).", "r²SCAN+rVV10 relaxation of a slab in our DFT code, 4 runs (32 to 42 atoms): 31 to 160 s each on 16 vCPUs (AMD EPYC, Intel Xeon).", "r²SCAN+rVV10 single point of a slab in our DFT code, 4 runs (32 to 42 atoms): 38 to 70 s each on 16 vCPUs (AMD EPYC, Intel Xeon).", "r²SCAN+rVV10 relaxation of a slab in our DFT code (10 atoms): 28 s on 16 vCPUs (AMD EPYC).", "r²SCAN+rVV10 single point of a slab in our DFT code (10 atoms): 13 s on 16 vCPUs (AMD EPYC)."]}